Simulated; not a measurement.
{"property": "segregation of a dopant, solute or vacancy to a planar fault", "host": "Nb", "host_structure": "bcc", "fault": "coherent twin boundary on (1 1 2)", "guest": "Cr on a site of Nb", "series": ["Guests on sites of Nb at the coherent twin boundary on (1 1 2) in bcc Nb"], "definition": "A segregation energy is that of the cell with the guest at a site, less that with it at the reference, 8.8 Å from the fault's middle. A negative one means that the fault binds the guest. The crystal is mirrored across the boundary. As the clean fault relaxed, its two sides moved 0.5 Å sideways from the ideal structure's.", "method": "r²SCAN, with plane waves and PAW, in a fixed periodic cell of 156 sites, in which the faults lie 18 Å apart and the guest 9.3 Å from its images. The learned potential PET-MAD, which knows no charge, relaxed 15 starts, with the guest or its neighbours pushed off each site. r²SCAN relaxed every atom, from each ideal site, keeping each start's symmetry, with each grain's centre held sideways. The plane waves faded out smoothly about a cutoff of 480 eV, with Gaussian smearing of 0.2 eV, and energies are taken to zero width. It was relaxed on 4×4×1 k-points, and its energy is on 7×6×2 (generalised). The DFT code's search for lower electronic states ran on each final structure, on the coarser mesh, and included magnetic ones. PBEsol and RPBE repeated the main sites as single points on r²SCAN's structures, at 390 and 390 eV. The structures were scaled by 0.991 for PBEsol and 1.008 for RPBE, which brings the pure host to that functional's own volume. There is no spin–orbit coupling, and no vibration or temperature. Neighbours are listed out to 3.49 Å, or to 1.22 times the nearest one's distance if that is more.", "known_errors": "These segregation energies haven't been checked against measurements. Wider or longer cells, or denser k-meshes, moved the energies of ten substitutional solutes in nonmagnetic elemental metals by 0.005 eV (5%) on average, and at most by 0.02. Larger cells weren't tried in compounds. A search with three times the starts and no symmetry changed one of 13 cases drawn at random, none of them an interstitial, by over 0.01 eV. That was Ni in TiN, by 0.06, which can leave its site in several directions. A metal's expansion is an estimate, corrected by the finer mesh's stress and a guessed stiffness, and can differ by 0.05 Å from its relaxed structure's.", "doubts": ["Some of these results are doubtful; see the notes after them."], "segregation_energy_on_the_site_nearest_the_fault's_middle_eV": {"r2SCAN": -0.019, "PBEsol": 0.026, "RPBE": -0.001}, "agreement": "The methods disagree on the sign. They span 0.045, or 293% of their mean size.", "sites": [{"height_ang": -0.68, "segregation_energy_eV": {"r2SCAN": -0.019, "PBEsol": 0.026, "RPBE": -0.001}, "r2SCAN": {"without_the_guest": {"neighbours_ang": "1 Nb at 2.805, 2 Nb at 2.842, 2 Nb at 2.861, 1 Nb at 2.908, 4 Nb at 3.060, 1 Nb at 3.242, 2 Nb at 3.380", "bader_charge_e": 0.01}, "neighbours_ang": "1 Nb at 2.793, 2 Nb at 2.799, 2 Nb at 2.831, 1 Nb at 2.845, 4 Nb at 3.042, 1 Nb at 3.185, 2 Nb at 3.357", "move_off_the_site_ang": 0.04, "bader_charge_e": -0.17, "moment_muB": 2.79, "segregation_on_the_coarser_mesh_eV": -0.006}}, {"height_ang": -2.06, "segregation_energy_eV": {"r2SCAN": 0.081, "PBEsol": 0.021, "RPBE": 0.032}, "r2SCAN": {"without_the_guest": {"neighbours_ang": "1 Nb at 2.805, 1 Nb at 2.829, 4 Nb at 2.844, 2 Nb at 2.861, 1 Nb at 3.287, 2 Nb at 3.299, 2 Nb at 3.380", "bader_charge_e": -0.03}, "neighbours_ang": "1 Nb at 2.790, 1 Nb at 2.810, 2 Nb at 2.817, 1 Nb at 2.835, 2 Nb at 2.840, 1 Nb at 2.849, 1 Nb at 3.212, 2 Nb at 3.251, 2 Nb at 3.365", "move_off_the_site_ang": 0.04, "bader_charge_e": -0.23, "moment_muB": 2.63, "segregation_on_the_coarser_mesh_eV": 0.081}}, {"height_ang": -3.38, "segregation_energy_eV": {"r2SCAN": 0.049}, "r2SCAN": {"without_the_guest": {"neighbours_ang": "2 Nb at 2.846, 1 Nb at 2.851, 2 Nb at 2.861, 2 Nb at 2.866, 1 Nb at 2.908, 1 Nb at 3.242, 2 Nb at 3.289, 2 Nb at 3.299, 1 Nb at 3.320", "bader_charge_e": 0.02}, "neighbours_ang": "3 Nb at 2.831, 1 Nb at 2.836, 3 Nb at 2.849, 1 Nb at 2.884, 1 Nb at 3.206, 2 Nb at 3.252, 2 Nb at 3.261, 1 Nb at 3.288", "move_off_the_site_ang": 0.02, "bader_charge_e": -0.18, "moment_muB": 2.67, "segregation_on_the_coarser_mesh_eV": 0.052}}, {"height_ang": -7.44, "segregation_energy_eV": {"r2SCAN": -0.023}, "r2SCAN": {"without_the_guest": {"neighbours_ang": "5 Nb at 2.859, 3 Nb at 2.866, 1 Nb at 3.295, 4 Nb at 3.304, 1 Nb at 3.319", "bader_charge_e": 0.0}, "neighbours_ang": "1 Nb at 2.835, 5 Nb at 2.845, 2 Nb at 2.849, 1 Nb at 3.261, 2 Nb at 3.268, 2 Nb at 3.275, 1 Nb at 3.281", "move_off_the_site_ang": 0.0, "bader_charge_e": -0.2, "moment_muB": 2.74, "segregation_on_the_coarser_mesh_eV": -0.023}}, {"height_ang": -8.78, "role": "the reference", "stands_at_eV": 0.0, "r2SCAN": {"without_the_guest": {"neighbours_ang": "8 Nb at 2.861, 6 Nb at 3.305", "bader_charge_e": 0.0}, "neighbours_ang": "6 Nb at 2.839, 2 Nb at 2.848, 6 Nb at 3.271", "move_off_the_site_ang": 0.0, "bader_charge_e": -0.2, "moment_muB": 2.71}}], "relaxation_volume_at_the_reference_from_the_cell's_pressure_r2SCAN_ang3": -4.0, "clean_fault_r2SCAN": {"energy_mJ_per_m2": 239, "expansion_along_the_normal_ang": 0.03, "volume_for_each_site_ang3": 18.06}, "perfect_crystal_r2SCAN": {"space_group": "Im-3m (229)", "unstrained_cell_to_which_the_indices_refer": {"a_ang": 3.304, "b_ang": 3.304, "c_ang": 3.304, "alpha": 90.0, "beta": 90.0, "gamma": 90.0}, "bulk_modulus_at_fixed_shape_and_sites_GPa": 174}, "structures_r2SCAN": {"about": "The atoms are those nearest the guest, in Å from it, with z along the fault's normal.", "cell_ang": [[0.0, -9.344, 0.0], [8.583, 4.672, 0.0], [0.0, 0.0, 35.13]], "at_a_height_of_-0.68_ang": ["Cr 0.000 0.000 0.000", "Nb -0.585 0.000 2.731", "Nb 0.844 -2.316 -1.326", "Nb 0.844 2.316 -1.326", "Nb 2.831 0.000 0.048", "Nb -2.831 0.000 0.044", "Nb -1.073 0.000 -2.635", "Nb 1.430 -2.301 1.381", "Nb 1.430 2.301 1.381", "Nb -1.421 2.305 1.388", "Nb -1.421 -2.305 1.388", "Nb 1.792 0.000 -2.633", "Nb -2.007 2.339 -1.332", "Nb -2.007 -2.339 -1.332", "Nb 2.292 0.000 2.799", "Nb -3.450 0.000 2.771", "Nb 3.709 -2.332 -1.322", "Nb 3.709 2.332 -1.322", "Nb -0.095 -2.334 -3.992", "Nb -0.095 2.334 -3.992", "Nb 0.011 4.672 0.047", "Nb 0.356 -2.323 4.086", "Nb 0.356 2.323 4.086", "Nb -3.930 0.000 -2.653", "Nb -4.282 2.336 1.399", "Nb -4.282 -2.336 1.399"], "at_the_reference": ["Cr 0.000 0.000 0.000", "Nb 0.944 0.000 2.675", "Nb -0.944 0.000 -2.675", "Nb 0.946 -2.321 -1.335", "Nb -0.946 2.321 1.335", "Nb 0.946 2.321 -1.335", "Nb -0.946 -2.321 1.335", "Nb 2.848 0.000 0.001", "Nb -2.848 0.000 -0.001", "Nb 1.891 0.000 -2.666", "Nb -1.891 0.000 2.666", "Nb 1.892 -2.316 1.327", "Nb -1.892 2.316 -1.327", "Nb 1.892 2.316 1.327", "Nb -1.892 -2.316 -1.327", "Nb -0.001 -2.335 4.039", "Nb 0.001 -2.335 -4.039", "Nb 3.812 0.000 2.689", "Nb -0.001 2.335 4.039", "Nb 0.001 2.335 -4.039", "Nb -3.812 0.000 -2.689", "Nb 0.000 4.672 0.000", "Nb -3.819 2.339 1.335", "Nb 3.819 -2.339 -1.335", "Nb -3.819 -2.339 1.335", "Nb 3.819 2.339 -1.335"]}, "notes_on_the_results": {"doubts": ["The two farthest sites differ by 0.023 eV, or 28% of the largest energy near the fault, so the reference is that uncertain.", "In PBEsol the largest moments at the main sites are 0, 0.82 and 0 μB, unlike r²SCAN's, so its energies are of another magnetic state.", "In RPBE the largest moments at the main sites are 1.81, 2.03 and 1.53 μB, unlike r²SCAN's, so its energies are of another magnetic state."]}, "run_times": ["r²SCAN relaxation of the perfect crystal, in the DFT code (1 atoms): 10 s on 8 vCPUs (AMD EPYC).", "a search of a boundary's structures on the learned potential PET-MAD (26 atoms): 52 s on 16 vCPUs (AMD EPYC).", "r²SCAN relaxation of a fault, with single points of it and of the perfect crystal, in the DFT code (26 atoms): 2,596 s on 16 vCPUs (Intel Xeon).", "a search of a guest's sites and forms on the learned potential PET-MAD (156 atoms): 51 s on 16 vCPUs (AMD EPYC).", "r²SCAN runs of the wide cell without a guest, in the DFT code, 2 runs (156 atoms): 259 to 1,792 s each on 16 vCPUs (AMD EPYC, AMD EPYC 9755).", "r²SCAN relaxation and single point of a guest at one site, in the DFT code, 3 runs (156 atoms): 105 to 114 s each on one H100.", "r²SCAN relaxation and single point of a guest at one site, in the DFT code, 2 runs (156 atoms): 2,330 to 3,446 s each on 32 vCPUs (AMD EPYC).", "PBEsol search for the perfect crystal's volume, in the DFT code (1 atoms): 4 s on 8 vCPUs (AMD EPYC).", "PBEsol single points on r²SCAN's structures, in the DFT code (156 atoms): 3,141 s on 16 vCPUs (AMD EPYC 9755).", "PBEsol single points on r²SCAN's structures, in the DFT code, 2 runs (156 atoms): 54 to 60 s each on one H100.", "RPBE search for the perfect crystal's volume, in the DFT code (1 atoms): 4 s on 8 vCPUs (AMD EPYC).", "RPBE single points on r²SCAN's structures, in the DFT code (156 atoms): 2,558 s on 16 vCPUs (AMD EPYC 9755).", "RPBE single points on r²SCAN's structures, in the DFT code, 2 runs (156 atoms): 44 to 46 s each on one H100."]}